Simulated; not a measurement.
{"subject": "Diffusion of N as an interstitial along the coincidence interface of IrAl(110) with O-terminated α-quartz SiO2(0001)", "series": ["Interstitials diffusing along the coincidence interface of IrAl(110) with O-terminated α-quartz SiO2(0001), in which the moving element changes", "Diffusion of N as an interstitial along interfaces of IrAl (CsCl type), in which the liner or cap changes"], "method": "Plane-wave PAW r²SCAN, at a cutoff of 570 eV, with no spin–orbit coupling, zero-point energy, tunnelling or entropy. The periodic cell has 228 sites and one defect, 8.5 Å from its images. Its size is fixed, as are the atoms at its second interface, 12.9 Å away through the IrAl and 11.5 Å on the other side. The perfect crystal's cell has 128 sites, and meshes that are about as dense. The perfect crystal's lowest form was also relaxed in r²SCAN in a cell of 432 sites. That changes its lowest energy by -0.23 eV in r²SCAN, and the segregation energies count from there. PBEsol and RPBE take r²SCAN's change. The perfect crystal's barriers are still the smaller cell's. A learned potential proposed the defect's forms and the hops between them, some of several atoms at once, from 4.5 Å into the IrAl, where heights are negative, to 1.0 Å beyond the interface. The guest wasn't tried on the sites of the SiO2 or inside that, where it may lie lower. An optimiser of ours then relaxed on r²SCAN's forces the forms that might be lowest, and the forms and saddles of the lowest routes, aiming at 0.03 eV/Å, on 3 k-points and with a Gaussian smearing of 0.25 eV. Those runs had no spin. Hops in which atoms pass from site to site in a ring round the cell, or that take an antisite about half its width from the rest of the defect, were left out. Each relaxed hop was traced from end to end, in steps that move no atom by more than about 1 Å, so a short one may have no points but its ends and its top. No frequencies were calculated. Each energy is a single point on 19 k-points, with a search for lower electronic states, extrapolated from a smearing of 0.15 eV. There the program solves a few k-points and interpolates to the rest, and the search's trials take a coarser mesh. The other methods are such single points on r²SCAN's deciding structures, on 19 k-points, scaled to their own volume of IrAl: PBEsol (510 eV, lengths × 0.9984) and RPBE (510 eV, lengths × 1.0128). Lengths, charges and moments are r²SCAN's. A route is a chain of hops that carries N on without end, at least partly along the named direction, and its migration barrier is its highest point over that defect's lowest form. Each migration barrier counts from the lowest state in its own cell, so where the interface binds the mover it can have a higher one than the crystal and still carry more.", "known_errors": "In random cases without a gap, a second search, twice as hard and on another potential, changed the easiest direction's value by 0.03 eV on average (2% of the mean value), and by over 0.1 eV in 4 of 32, and the other direction's by 0.02 eV on average (1% of the mean value), and by over 0.1 eV in 3 of 32. In tests, mostly of metals' grain boundaries, a new search in a cell of about twice the area changed the easiest direction's value by 0.15 eV on average (8% of the mean value), and by over 0.1 eV in 7 of 12, and the other direction's by 0.13 eV on average (6% of the mean value), and by over 0.1 eV in 3 of 11. One ordered boundary or interface at 0 K isn't a real one, which is more disordered and has many routes. Perfect IrAl is barely stable against vacancies, and in r²SCAN slightly unstable. ", "lab_check": "This sort missed its lab check, of activation energies along wires' interfaces. Differences between liners or caps were off by 0.39 eV, or 128% of their measured size. Real liners and caps are often amorphous, and ours are crystals.", "clean_interface": {"method": "r²SCAN", "surface_cells_of_wire_and_partner": [10, 6], "angle_between_their_shortest_lattice_vectors_deg": 0.0, "wire_strain_percent": 0, "partner_principal_strains_percent": [1.4, -0.6], "wire_thickness_A": 12.9, "partner_thickness_A": 11.5, "wire_atoms_in_a_full_layer": 20, "wire_atoms_added_at_the_interface": 6, "wires_outer_layers": [{"atoms": 6, "spacing_from_the_partners_first_layer_A": 0.51}, {"atoms": 20, "spacing_from_the_partners_first_layer_A": 2.4}], "pairs_across_the_interface": {"Al-O": {"shortest_A": 1.7, "within_2.24_A": {"pairs_per_nm2": 14.2, "mean_A": 1.84}}, "Al-Si": {"shortest_A": 3.0}, "Ir-O": {"shortest_A": 3.05}, "Ir-Si": {"shortest_A": 4.02}}, "work_of_parting_one_layer_within_the_wire_J_m2": 3.75, "partner": "Every layer of it has distorted, by 0.19 to 1.0 Å.", "found_by": "learned potentials' searches over translations and the number of the wire's formula units, with the lowest forms relaxed in r²SCAN. The orientation and termination were chosen, and the interface was kept sharp.", "antisites": "The clean interface already has Ir on sites of the crystal's Al (1.3 to 1.4 Å from the plane). Sites here are named by their atoms in the clean cell. So a guest or vacancy in such an atom's place is really on the other sublattice, and its binding includes that antisite's removal, while the other element in its place restores the crystal's order."}, "in_the_perfect_crystal": [{"defect": "N as an interstitial", "searched": {"PET-MAD": {"starts": 23, "forms": 3, "paths": 97}, "r²SCAN": {"forms": 1, "paths": 4, "further_tops_looked_at": 15}}, "forms": [{"form": "A", "N": {"neighbours_A": {"Al": [1.83, 1.83], "Ir": [1.96, 1.96]}, "next_atom_beyond_those_A": 2.52, "Voronoi_volume_A3": 8.7, "Bader_charge_e": -1.81}, "over_the_lowest_form_eV": {"r²SCAN": 0.0}}], "main_hops": [{"hop": 1, "between_forms": ["A", "A"], "atoms_that_move_A": [["N", 3.25]], "N_at_the_top": {"neighbours_A": {"Al": [1.79, 1.79], "Ir": [2.03, 2.22, 2.26]}, "next_atom_beyond_those_A": 2.7, "Voronoi_volume_A3": 9.2, "Bader_charge_e": -1.75}, "top_over_its_two_ends_eV": {"r²SCAN": [0.48, 0.48]}, "top_over_the_lowest_form_eV": {"r²SCAN": 0.48}}], "lowest_route_in_any_direction": {"hops_in_a_repeat": 2, "repeat_A": 5.99, "highest_hop": 1, "migration_barrier_eV": {"r²SCAN": 0.48, "PBEsol": 0.49, "RPBE": 0.44}}}], "at_the_interface": [{"defect": "N as an interstitial", "searched": {"PET-MAD": {"starts": 224, "forms": 84, "paths": 406}, "r²SCAN": {"forms": 24, "paths": 24, "further_tops_looked_at": 18}}, "forms": [{"form": "A", "N": {"height_A": -0.06, "neighbours_A": {"Al": [1.89, 1.91], "Ir": [2.03, 2.08]}, "next_atom_beyond_those_A": 2.8, "Voronoi_volume_A3": 13.3, "Bader_charge_e": -1.6}, "over_the_lowest_form_eV": {"r²SCAN": 0.0}}, {"form": "B", "N": {"height_A": -1.07, "neighbours_A": {"Al": [1.92, 1.92], "Ir": [2.06, 2.07]}, "next_atom_beyond_those_A": 2.66, "Voronoi_volume_A3": 11.3, "Bader_charge_e": -1.64, "moment_muB": -0.0}, "over_the_lowest_form_eV": {"r²SCAN": 0.26}}, {"form": "C", "N": {"height_A": -1.44, "neighbours_A": {"Al": [1.87, 1.9], "Ir": [2.16, 2.17, 2.27]}, "next_atom_beyond_those_A": 2.78, "Voronoi_volume_A3": 11.6, "Bader_charge_e": -1.68, "moment_muB": -0.0}, "over_the_lowest_form_eV": {"r²SCAN": 0.73}}, {"form": "D", "N": {"height_A": -0.19, "neighbours_A": {"Al": [1.84], "Ir": [1.94, 1.99, 2.12]}, "next_atom_beyond_those_A": 2.64, "Voronoi_volume_A3": 13.8, "Bader_charge_e": -1.17}, "over_the_lowest_form_eV": {"r²SCAN": 0.75}}, {"form": "E", "N": {"height_A": -0.23, "neighbours_A": {"Al": [1.84], "Ir": [1.94, 2.04, 2.1]}, "next_atom_beyond_those_A": 2.78, "Voronoi_volume_A3": 12.4, "Bader_charge_e": -1.28, "moment_muB": -0.0}, "atoms_between_sites": ["Al", "N"], "host_atoms_well_off_their_sites": 1, "over_the_lowest_form_eV": {"r²SCAN": 0.97}}, {"form": "F", "N": {"height_A": -0.34, "neighbours_A": {"Al": [1.89], "Ir": [1.9, 1.99, 2.14]}, "next_atom_beyond_those_A": 2.69, "Voronoi_volume_A3": 11.8, "Bader_charge_e": -1.17, "moment_muB": 0.0}, "atoms_between_sites": ["Al", "N"], "host_atoms_well_off_their_sites": 1, "over_the_lowest_form_eV": {"r²SCAN": 1.16}}, {"form": "G", "N": {"height_A": -0.47, "neighbours_A": {"Al": [1.79, 1.82], "Ir": [2.07, 2.16]}, "next_atom_beyond_those_A": 2.75, "Voronoi_volume_A3": 12.2, "Bader_charge_e": -1.8, "moment_muB": 0.0}, "atoms_between_sites": ["Al", "N"], "host_atoms_well_off_their_sites": 1, "over_the_lowest_form_eV": {"r²SCAN": 1.2}}, {"form": "H", "N": {"height_A": -0.43, "neighbours_A": {"Al": [1.82, 1.88], "Ir": [2.01, 2.11]}, "next_atom_beyond_those_A": 2.64, "Voronoi_volume_A3": 12.1, "Bader_charge_e": -1.65}, "over_the_lowest_form_eV": {"r²SCAN": 1.27}}, {"form": "I", "N": {"height_A": -0.89, "neighbours_A": {"Al": [1.83, 1.85], "Ir": [1.92, 2.11]}, "next_atom_beyond_those_A": 2.39, "Voronoi_volume_A3": 11.9, "Bader_charge_e": -1.62, "moment_muB": -0.0}, "over_the_lowest_form_eV": {"r²SCAN": 1.56}}, {"form": "J", "N": {"height_A": -0.6, "neighbours_A": {"Al": [1.84, 1.85], "Ir": [1.91]}, "next_atom_beyond_those_A": 2.2, "Voronoi_volume_A3": 12.3, "Bader_charge_e": -1.61}, "atoms_between_sites": ["Al", "N"], "over_the_lowest_form_eV": {"r²SCAN": 1.56}}, {"form": "K", "N": {"height_A": -0.74, "neighbours_A": {"Al": [1.84, 1.85], "Ir": [1.93]}, "next_atom_beyond_those_A": 2.18, "Voronoi_volume_A3": 12.7, "Bader_charge_e": -1.64, "moment_muB": 0.01}, "atoms_between_sites": ["Al", "N", "O"], "over_the_lowest_form_eV": {"r²SCAN": 1.72}}, {"form": "L", "N": {"height_A": -0.63, "neighbours_A": {"Al": [1.82, 1.86], "Ir": [2.02, 2.05]}, "next_atom_beyond_those_A": 2.42, "Voronoi_volume_A3": 11.6, "Bader_charge_e": -1.75, "moment_muB": 0.0}, "atoms_between_sites": ["Al", "N", "O"], "host_atoms_well_off_their_sites": 1, "over_the_lowest_form_eV": {"r²SCAN": 1.78}}], "main_hops": [{"hop": 1, "between_forms": ["D", "E"], "atoms_that_move_A": [["N", 1.87]], "N_at_the_top": {"height_A": -0.14, "neighbours_A": {"Al": [1.84], "Ir": [1.9, 1.94]}, "next_atom_beyond_those_A": 2.62, "Voronoi_volume_A3": 13.9, "Bader_charge_e": -1.19}, "top_over_its_two_ends_eV": {"r²SCAN": [1.08, 0.86]}, "top_over_the_lowest_form_eV": {"r²SCAN": 1.83}}, {"hop": 2, "between_forms": ["K", "L"], "atoms_that_move_A": [["Al", 0.94]], "Al_at_the_top": {"height_A": 0.97, "neighbours_A": {"O": [1.67, 1.8], "N": [1.79]}, "next_atom_beyond_those_A": 2.51, "Voronoi_volume_A3": 13.8, "Bader_charge_e": 2.53, "moment_muB": 0.0}, "top_over_its_two_ends_eV": {"r²SCAN": [0.22, 0.15]}, "top_over_the_lowest_form_eV": {"r²SCAN": 1.93}}, {"hop": 3, "between_forms": ["J", "B"], "atoms_that_move_A": [["N", 1.77]], "N_at_the_top": {"height_A": -0.35, "neighbours_A": {"Al": [1.86, 1.95], "Ir": [1.88]}, "next_atom_beyond_those_A": 2.48, "Voronoi_volume_A3": 12.3, "Bader_charge_e": -1.67}, "top_over_its_two_ends_eV": {"r²SCAN": [0.43, 1.72]}, "top_over_the_lowest_form_eV": {"r²SCAN": 1.99}}, {"hop": 4, "between_forms": ["F", "J"], "atoms_that_move_A": [["N", 1.58]], "N_at_the_top": {"height_A": -0.79, "neighbours_A": {"Al": [1.87, 2.01], "Ir": [1.94, 2.06]}, "next_atom_beyond_those_A": 2.47, "Voronoi_volume_A3": 11.4, "Bader_charge_e": -1.6}, "top_over_its_two_ends_eV": {"r²SCAN": [0.84, 0.44]}, "top_over_the_lowest_form_eV": {"r²SCAN": 2.0}}, {"hop": 5, "between_forms": ["H", "B"], "atoms_that_move_A": [["N", 2.24]], "N_at_the_top": {"height_A": -0.58, "neighbours_A": {"Al": [1.86, 2.14], "Ir": [1.88]}, "next_atom_beyond_those_A": 2.62, "Voronoi_volume_A3": 12.6, "Bader_charge_e": -1.5, "moment_muB": -0.01}, "top_over_its_two_ends_eV": {"r²SCAN": [0.81, 1.82]}, "top_over_the_lowest_form_eV": {"r²SCAN": 2.08}}, {"hop": 6, "between_forms": ["G", "I"], "atoms_that_move_A": [["N", 1.89]], "N_at_the_top": {"height_A": -0.98, "neighbours_A": {"Al": [1.9, 2.12], "Ir": [1.91, 2.0]}, "next_atom_beyond_those_A": 2.49, "Voronoi_volume_A3": 10.5, "Bader_charge_e": -1.65, "moment_muB": 0.0}, "top_over_its_two_ends_eV": {"r²SCAN": [0.97, 0.62]}, "top_over_the_lowest_form_eV": {"r²SCAN": 2.17}}, {"hop": 7, "between_forms": ["C", "L"], "atoms_that_move_A": [["N", 2.16], ["Al", 0.92]], "N_at_the_top": {"height_A": -0.73, "neighbours_A": {"Al": [1.84, 1.86], "Ir": [1.89]}, "next_atom_beyond_those_A": 2.39, "Voronoi_volume_A3": 13.1, "Bader_charge_e": -1.69, "moment_muB": 0.0}, "top_over_its_two_ends_eV": {"r²SCAN": [1.48, 0.43]}, "top_over_the_lowest_form_eV": {"r²SCAN": 2.21}}], "lowest_route_along_[001]": {"hops_in_a_repeat": 15, "repeat_A": {"[001]": 14.97, "[1-10]": 0.0}, "highest_hop": 7, "migration_barrier_eV": {"r²SCAN": 2.21, "PBEsol": 2.18, "RPBE": 2.08}}, "lowest_route_along_[1-10]": {"hops_in_a_repeat": 9, "repeat_A": {"[001]": 0.0, "[1-10]": 8.47}, "highest_hop": 5, "migration_barrier_eV": {"r²SCAN": 2.08, "PBEsol": 1.97, "RPBE": 1.86}}}], "result": {"in the perfect crystal": {"migration_barrier_eV": {"r²SCAN": 0.48, "PBEsol": 0.49, "RPBE": 0.44}}, "along [001]": {"migration_barrier_eV": {"r²SCAN": 2.21, "PBEsol": 2.18, "RPBE": 2.08}}, "along [1-10]": {"migration_barrier_eV": {"r²SCAN": 2.08, "PBEsol": 1.97, "RPBE": 1.86}}, "segregation_energy_eV_negative_if_bound": {"r²SCAN": -3.56, "PBEsol": -3.22, "RPBE": -3.03}, "easiest_top_over_the_lowest_state_in_the_perfect_crystal_eV": {"r²SCAN": -1.48, "PBEsol": -1.24, "RPBE": -1.17}, "easiest_direction_less_the_perfect_crystal_eV": {"r²SCAN": 1.6, "PBEsol": 1.48, "RPBE": 1.42}, "agreement": "The methods agree on the sign. In r²SCAN, PBEsol and RPBE the migration barrier is higher along the interface. They span 0.18 eV, or 11% of the largest.", "with_the_segregation_energy_counted": {"about": "That difference plus the segregation energy is the change in the activation energy of the flux that this defect carries, while it's dilute and in equilibrium with the perfect crystal. A strongly bound one soon fills its sites, and then gains less. Another defect may carry more.", "easiest_direction_less_the_perfect_crystal_eV": {"r²SCAN": -1.96, "PBEsol": -1.74, "RPBE": -1.61}, "agreement": "The methods agree on the sign. In r²SCAN, PBEsol and RPBE that flux has a lower activation energy along the interface. They span 0.35 eV, or 18% of the largest."}, "log10_rates": {"about": "The common logarithm of (kT/h) exp(−E/kT), per second, with that migration barrier as E. The prefactor is assumed, and entropies and correlation are left out, so it may be off by a few powers of ten. It's for a defect that is already there.", "at_100_C": {"easiest direction": {"r²SCAN": -15.2, "PBEsol": -13.7, "RPBE": -12.2, "spread": 3.0}, "perfect crystal": {"r²SCAN": 6.4, "PBEsol": 6.3, "RPBE": 6.9, "spread": 0.6}}, "at_400_C": {"easiest direction": {"r²SCAN": -2.4, "PBEsol": -1.6, "RPBE": -0.8, "spread": 1.6}, "perfect crystal": {"r²SCAN": 9.6, "PBEsol": 9.5, "RPBE": 9.9, "spread": 0.4}}}}, "structures": {"of": "N as an interstitial, at the interface, relaxed in r²SCAN", "cell_A": [[0.0, 8.4671, 0.0], [-14.9678, 0.0, 0.0], [-0.5509, -0.9643, 24.3807]], "interface_at_z_A": 12.19, "symbols": "Ir Al Ir Al Ir Al Ir Al Ir Al Ir Al Ir Al Ir Al Ir Al Ir Al Si Si Si Si Si Si O O O O O O O O O O O O Ir Al Ir Al Ir Al Ir Al Ir Al Ir Al Ir Al Ir Al Ir Al Ir Al Ir Al Ir Al Ir Al Ir Al Ir Al Ir Al Ir Al Ir Al Ir Al Ir Al Ir Al Ir Al Ir Al Ir Al Ir Al Ir Al Ir Al Ir Al Ir Al Ir Al Ir Al Ir Al Ir Al Ir Al Ir Al Ir Al Ir Al Ir Al Ir Al Ir Al Ir Al Ir Al Ir Al Ir Al Ir Al Ir Al Ir Al Ir Al Ir Al Ir Al O O O O O O O O O O O O Si Si Si Si Si Si O O O O O O O O O O O O Si Si Si Si Si Si O O O O O O O O O O O O Si Si Si Si Si Si O O O O O O O O O O O O Si Si Si Si Si Si O O O O O O O O O O O O Ir Al Al Ir Al Ir N", "lowest_form_A": [[3.05, -0.23, 0.2], [4.18, -7.83, 24.22], [3.31, -4.6, 0.14], [4.09, -3.41, 24.14], [6.31, -0.38, 0.15], [7.1, -7.71, 24.37], [6.32, -4.42, 0.19], [7.38, -3.42, 23.81], [9.28, -0.2, 0.21], [10.08, -7.59, 23.8], [9.23, -4.55, 0.22], [10.66, -2.52, 0.08], [12.12, -0.31, 0.22], [13.04, -7.75, 24.34], [12.22, -4.42, 0.24], [12.87, -3.31, 23.64], [0.27, -0.23, 0.21], [0.79, -7.56, 23.6], [0.08, -4.5, 0.21], [1.73, -2.67, 0.03], [0.24, -2.73, 21.72], [5.24, -2.66, 21.55], [10.26, -2.48, 21.78], [2.75, -6.89, 21.5], [7.68, -6.74, 21.75], [12.79, -6.76, 21.79], [1.25, -2.55, 22.99], [6.49, -2.48, 22.59], [11.62, -2.32, 22.66], [3.7, -6.8, 22.83], [9.06, -6.65, 22.62], [14.03, -6.82, 22.89], [3.99, -3.16, 22.41], [9.15, -2.93, 22.92], [13.97, -3.56, 22.31], [6.5, -6.99, 22.83], [11.67, -7.21, 22.92], [1.38, -7.52, 21.98], [3.23, -6.8, 2.18], [4.73, -4.68, 2.13], [3.21, -2.57, 2.15], [4.7, -0.45, 2.07], [6.19, -6.8, 2.15], [7.71, -4.67, 2.17], [6.19, -2.55, 2.18], [7.71, -0.46, 2.17], [9.19, -6.78, 2.21], [10.7, -4.69, 2.19], [9.19, -2.55, 2.19], [10.69, -0.43, 2.22], [12.19, -6.79, 2.19], [13.67, -4.65, 2.22], [12.2, -2.53, 2.23], [13.7, -0.45, 2.14], [0.2, -6.75, 2.2], [1.73, -4.7, 2.09], [0.22, -2.56, 2.18], [1.69, -0.43, 2.21], [3.2, -4.66, 4.27], [4.71, -2.55, 4.23], [3.21, -0.45, 4.27], [4.69, -6.79, 4.23], [6.2, -4.69, 4.28], [7.68, -2.55, 4.25], [6.19, -0.43, 4.27], [7.7, -6.79, 4.25], [9.19, -4.67, 4.3], [10.69, -2.54, 4.26], [9.19, -0.44, 4.3], [10.7, -6.78, 4.27], [12.18, -4.66, 4.3], [13.7, -2.54, 4.27], [12.2, -0.43, 4.32], [13.68, -6.78, 4.25], [0.22, -4.68, 4.3], [1.7, -2.55, 4.24], [0.21, -0.43, 4.3], [1.72, -6.78, 4.25], [3.2, -2.56, 6.35], [4.69, -0.44, 6.38], [3.21, -6.79, 6.35], [4.7, -4.67, 6.4], [6.21, -2.56, 6.35], [7.69, -0.44, 6.41], [6.19, -6.78, 6.35], [7.72, -4.67, 6.41], [9.19, -2.55, 6.37], [10.71, -0.44, 6.43], [9.2, -6.8, 6.37], [10.68, -4.67, 6.41], [12.19, -2.56, 6.37], [13.68, -0.43, 6.46], [12.19, -6.78, 6.37], [13.7, -4.67, 6.42], [0.22, -2.54, 6.37], [1.71, -0.44, 6.43], [0.21, -6.8, 6.38], [1.7, -4.67, 6.42], [3.22, -0.43, 8.48], [4.68, -6.79, 8.5], [3.23, -4.67, 8.44], [4.72, -2.54, 8.45], [6.19, -0.43, 8.43], [7.7, -6.77, 8.46], [6.21, -4.66, 8.44], [7.71, -2.56, 8.53], [9.18, -0.44, 8.47], [10.72, -6.79, 8.53], [9.23, -4.67, 8.47], [10.69, -2.53, 8.51], [12.18, -0.42, 8.49], [13.67, -6.79, 8.54], [12.17, -4.64, 8.43], [13.67, -2.52, 8.54], [0.26, -0.43, 8.52], [1.71, -6.75, 8.5], [0.18, -4.65, 8.47], [1.7, -2.58, 8.49], [3.22, -6.73, 10.56], [4.74, -4.61, 10.63], [3.21, -2.62, 10.46], [4.54, -0.56, 11.16], [6.17, -6.78, 10.49], [10.38, -6.66, 12.61], [6.19, -2.5, 10.53], [7.65, -8.86, 10.61], [9.2, -6.81, 10.48], [7.74, -4.83, 11.15], [9.2, -2.6, 10.56], [10.46, -0.55, 11.33], [12.15, -7.0, 10.65], [13.85, -6.14, 12.94], [12.16, -2.33, 10.58], [13.99, -8.83, 11.59], [0.21, -6.73, 10.52], [1.72, -4.73, 11.19], [0.22, -2.67, 10.5], [2.04, -2.38, 12.69], [1.83, -4.18, 13.0], [7.44, -4.3, 13.01], [12.71, -4.77, 13.85], [4.61, -8.5, 13.01], [10.12, -8.46, 13.11], [13.72, -8.02, 13.25], [2.91, -1.79, 14.05], [8.1, -1.6, 13.86], [12.91, -1.93, 13.94], [5.46, -5.86, 13.92], [10.44, -6.01, 14.19], [0.21, -5.96, 14.04], [3.87, -0.58, 14.4], [9.14, -8.96, 14.36], [13.54, -0.59, 14.55], [6.54, -4.76, 14.33], [11.44, -5.0, 14.89], [1.23, -4.81, 14.42], [0.49, -3.53, 15.08], [5.81, -3.43, 14.88], [10.71, -3.6, 15.18], [3.06, -7.79, 15.0], [8.3, -7.7, 14.92], [12.64, -8.12, 15.51], [5.04, -1.0, 15.44], [10.05, -1.08, 15.56], [-0.12, -1.02, 15.45], [7.58, -5.26, 15.47], [12.13, -5.58, 16.22], [2.39, -5.32, 15.44], [0.38, -2.37, 16.2], [5.51, -2.4, 16.09], [10.47, -2.44, 16.29], [2.9, -6.68, 16.16], [8.05, -6.66, 16.12], [12.72, -7.01, 16.68], [1.82, -2.13, 16.89], [6.85, -2.16, 16.95], [11.84, -2.17, 17.08], [4.33, -6.45, 16.88], [9.4, -6.45, 16.98], [14.22, -6.76, 17.15], [4.34, -2.97, 17.05], [9.35, -2.89, 17.36], [14.32, -2.88, 17.35], [6.88, -7.21, 17.09], [11.75, -7.5, 17.87], [1.84, -7.19, 17.28], [2.96, -2.72, 17.87], [7.89, -2.75, 18.03], [12.93, -2.68, 18.14], [5.48, -7.03, 17.86], [10.27, -6.97, 18.24], [0.5, -7.02, 18.15], [2.52, -4.13, 18.52], [7.44, -4.2, 18.55], [12.43, -4.04, 18.86], [5.08, -8.47, 18.47], [9.52, -8.24, 18.87], [0.16, -8.36, 19.0], [3.16, -1.65, 19.06], [7.94, -1.78, 19.33], [13.09, -1.56, 19.28], [5.64, -6.0, 19.1], [10.43, -5.77, 19.31], [0.62, -5.78, 19.17], [4.16, -9.02, 19.68], [8.72, -9.02, 20.01], [14.05, -8.98, 20.03], [6.52, -4.82, 19.73], [11.43, -4.69, 19.95], [1.67, -4.7, 19.76], [0.86, -3.48, 20.44], [5.57, -3.69, 20.35], [10.48, -3.58, 20.64], [3.36, -7.78, 20.3], [7.72, -8.0, 20.74], [13.08, -7.84, 20.65], [5.03, -1.21, 20.86], [9.8, -1.09, 21.11], [-0.18, -1.25, 21.24], [7.48, -5.38, 20.91], [12.33, -5.4, 21.11], [2.6, -5.4, 20.88], [13.52, -4.69, 10.88], [4.93, -6.77, 12.58], [7.69, -2.57, 12.53], [1.71, -8.85, 10.85], [12.75, -3.27, 12.82], [10.88, -4.66, 10.92], [0.51, -1.42, 12.13]], "top_of_the_easiest_route_A": [[3.05, -0.23, 0.2], [4.18, -7.83, 24.22], [3.31, -4.6, 0.14], [4.09, -3.41, 24.14], [6.31, -0.38, 0.15], [7.1, -7.71, 24.37], [6.32, -4.42, 0.19], [7.38, -3.42, 23.81], [9.28, -0.2, 0.21], [10.08, -7.59, 23.8], [9.23, -4.55, 0.22], [10.66, -2.52, 0.08], [12.12, -0.31, 0.22], [13.04, -7.75, 24.34], [12.22, -4.42, 0.24], [12.87, -3.31, 23.64], [0.27, -0.23, 0.21], [0.79, -7.56, 23.6], [0.08, -4.5, 0.21], [1.73, -2.67, 0.03], [0.24, -2.73, 21.72], [5.24, -2.66, 21.55], [10.26, -2.48, 21.78], [2.75, -6.89, 21.5], [7.68, -6.74, 21.75], [12.79, -6.76, 21.79], [1.25, -2.55, 22.99], [6.49, -2.48, 22.59], [11.62, -2.32, 22.66], [3.7, -6.8, 22.83], [9.06, -6.65, 22.62], [14.03, -6.82, 22.89], [3.99, -3.16, 22.41], [9.15, -2.93, 22.92], [13.97, -3.56, 22.31], [6.5, -6.99, 22.83], [11.67, -7.21, 22.92], [1.38, -7.52, 21.98], [3.21, -6.8, 2.18], [4.72, -4.68, 2.13], [3.2, -2.57, 2.15], [4.69, -0.46, 2.07], [6.18, -6.81, 2.15], [7.7, -4.67, 2.17], [6.18, -2.56, 2.17], [7.7, -0.46, 2.16], [9.18, -6.78, 2.21], [10.7, -4.7, 2.19], [9.18, -2.56, 2.19], [10.69, -0.43, 2.22], [12.18, -6.8, 2.19], [13.66, -4.66, 2.23], [12.19, -2.54, 2.24], [13.69, -0.45, 2.15], [0.19, -6.76, 2.2], [1.72, -4.71, 2.09], [0.22, -2.56, 2.18], [1.68, -0.43, 2.21], [3.19, -4.67, 4.27], [4.69, -2.56, 4.23], [3.19, -0.46, 4.28], [4.67, -6.79, 4.23], [6.18, -4.7, 4.27], [7.66, -2.56, 4.23], [6.17, -0.44, 4.27], [7.68, -6.8, 4.24], [9.18, -4.68, 4.29], [10.68, -2.55, 4.25], [9.17, -0.45, 4.3], [10.69, -6.79, 4.27], [12.17, -4.68, 4.31], [13.69, -2.55, 4.27], [12.19, -0.44, 4.33], [13.67, -6.79, 4.26], [0.21, -4.68, 4.31], [1.69, -2.56, 4.23], [0.19, -0.43, 4.31], [1.7, -6.78, 4.25], [3.18, -2.57, 6.35], [4.66, -0.45, 6.38], [3.18, -6.8, 6.36], [4.67, -4.68, 6.39], [6.18, -2.57, 6.34], [7.66, -0.45, 6.4], [6.16, -6.8, 6.35], [7.68, -4.69, 6.39], [9.15, -2.56, 6.34], [10.69, -0.44, 6.42], [9.18, -6.82, 6.36], [10.65, -4.69, 6.4], [12.18, -2.57, 6.35], [13.66, -0.44, 6.48], [12.18, -6.79, 6.4], [13.68, -4.68, 6.43], [0.2, -2.55, 6.37], [1.69, -0.44, 6.44], [0.19, -6.8, 6.41], [1.68, -4.68, 6.42], [3.19, -0.44, 8.47], [4.65, -6.8, 8.52], [3.2, -4.68, 8.45], [4.7, -2.55, 8.43], [6.16, -0.44, 8.42], [7.67, -6.79, 8.46], [6.18, -4.68, 8.43], [7.66, -2.58, 8.51], [9.14, -0.46, 8.45], [10.69, -6.8, 8.54], [9.17, -4.69, 8.45], [10.61, -2.54, 8.4], [12.13, -0.46, 8.5], [13.65, -6.81, 8.59], [12.12, -4.61, 8.45], [13.68, -2.52, 8.49], [0.24, -0.44, 8.54], [1.71, -6.77, 8.51], [0.16, -4.65, 8.5], [1.66, -2.57, 8.53], [3.19, -6.75, 10.59], [4.72, -4.66, 10.63], [3.22, -2.63, 10.44], [4.55, -0.56, 11.16], [6.16, -6.8, 10.49], [10.39, -6.74, 12.62], [6.17, -2.54, 10.53], [7.6, -8.9, 10.6], [9.16, -6.89, 10.5], [7.73, -4.87, 11.15], [9.17, -2.65, 10.52], [10.38, -0.6, 11.31], [12.08, -7.08, 10.67], [13.97, -6.11, 12.97], [12.05, -2.58, 10.42], [14.32, -8.69, 11.68], [0.26, -6.7, 10.55], [1.74, -4.7, 11.21], [0.13, -2.66, 10.59], [2.12, -2.32, 12.61], [1.9, -4.12, 13.01], [7.45, -4.32, 13.01], [12.83, -4.64, 13.8], [4.63, -8.51, 13.03], [10.14, -8.52, 13.12], [13.99, -8.01, 13.34], [2.85, -1.73, 14.05], [8.1, -1.61, 13.86], [13.12, -1.94, 14.15], [5.46, -5.86, 13.93], [10.58, -5.98, 14.13], [0.28, -5.86, 14.1], [3.86, -0.56, 14.41], [9.14, -8.98, 14.37], [13.68, -0.53, 14.65], [6.54, -4.76, 14.34], [11.55, -4.91, 14.81], [1.31, -4.71, 14.46], [0.57, -3.42, 15.08], [5.8, -3.43, 14.87], [10.74, -3.56, 15.13], [3.08, -7.74, 15.0], [8.33, -7.68, 14.88], [12.69, -8.04, 15.51], [5.0, -1.02, 15.47], [10.04, -1.06, 15.59], [-0.01, -0.9, 15.6], [7.58, -5.26, 15.48], [12.21, -5.49, 16.16], [2.46, -5.25, 15.48], [0.45, -2.32, 16.26], [5.52, -2.41, 16.1], [10.5, -2.44, 16.28], [2.94, -6.64, 16.18], [8.06, -6.66, 16.11], [12.76, -6.92, 16.66], [1.89, -2.13, 16.95], [6.89, -2.16, 16.92], [11.86, -2.18, 17.08], [4.37, -6.44, 16.89], [9.42, -6.44, 16.96], [14.26, -6.69, 17.16], [4.39, -3.0, 17.1], [9.38, -2.92, 17.34], [14.36, -2.87, 17.36], [6.91, -7.23, 17.08], [11.79, -7.4, 17.84], [1.87, -7.15, 17.29], [3.02, -2.74, 17.92], [7.92, -2.74, 18.01], [12.96, -2.68, 18.14], [5.51, -7.03, 17.87], [10.29, -6.94, 18.23], [0.52, -7.0, 18.15], [2.56, -4.15, 18.55], [7.46, -4.19, 18.56], [12.45, -4.04, 18.87], [5.11, -8.47, 18.48], [9.59, -8.22, 18.87], [0.17, -8.35, 18.98], [3.22, -1.68, 19.11], [7.98, -1.75, 19.3], [13.1, -1.55, 19.27], [5.68, -6.01, 19.1], [10.42, -5.74, 19.3], [0.64, -5.78, 19.2], [4.19, -9.01, 19.7], [8.75, -9.0, 20.0], [14.06, -8.97, 20.02], [6.54, -4.8, 19.73], [11.44, -4.68, 19.95], [1.68, -4.7, 19.79], [0.88, -3.48, 20.45], [5.57, -3.68, 20.34], [10.49, -3.57, 20.63], [3.37, -7.77, 20.3], [7.74, -7.98, 20.72], [13.08, -7.83, 20.65], [5.06, -1.19, 20.89], [9.8, -1.09, 21.12], [-0.18, -1.25, 21.24], [7.48, -5.37, 20.93], [12.33, -5.4, 21.1], [2.61, -5.39, 20.9], [13.48, -4.77, 10.88], [4.94, -6.79, 12.59], [7.71, -2.59, 12.52], [1.74, -8.92, 10.93], [13.16, -3.1, 12.83], [10.81, -4.79, 10.83], [12.86, -1.37, 11.61]]}, "run_times": ["search for forms and paths on the learned potential PET-MAD (229 atoms): 13,399 s on 16 vCPUs (AMD EPYC).", "r²SCAN relaxations of forms, paths and saddles in the DFT code, 15 runs (229 atoms): 49 to 245 s each on one H100.", "force constants on the learned potential PET-MAD, from which DFT's optimiser starts, 13 runs (229 atoms): 122 to 605 s each on 8 vCPUs (AMD EPYC, Intel Xeon).", "search for forms and paths on the learned potential PET-MAD, 17 runs (129 to 229 atoms): 2 to 1,736 s each on 8 vCPUs (AMD EPYC, Intel Xeon).", "r²SCAN single point, with a search for lower electronic states, in the DFT code, 25 runs (129 to 433 atoms): 44 to 161 s each on one H100.", "PBEsol stresses of the perfect crystal, for its lattice, in the DFT code (2 atoms): 8 s on 16 vCPUs (AMD EPYC).", "PBEsol single point, with a search for lower electronic states, in the DFT code, 7 runs (129 to 229 atoms): 24 to 48 s each on one H100.", "RPBE stresses of the perfect crystal, for its lattice, in the DFT code (2 atoms): 8 s on 16 vCPUs (AMD EPYC).", "RPBE single point, with a search for lower electronic states, in the DFT code, 7 runs (129 to 229 atoms): 24 to 41 s each on one H100.", "r²SCAN relaxations of forms, paths and saddles in the DFT code, 11 runs (129 atoms): 110 to 6,725 s each on 8 vCPUs (AMD EPYC, Intel Xeon).", "r²SCAN single point, with a search for lower electronic states, in the DFT code (128 atoms): 322 s on 16 vCPUs (AMD EPYC).", "PBEsol single point, with a search for lower electronic states, in the DFT code (128 atoms): 115 s on 16 vCPUs (AMD EPYC).", "RPBE single point, with a search for lower electronic states, in the DFT code (128 atoms): 113 s on 16 vCPUs (AMD EPYC).", "r²SCAN relaxation (129 atoms): 126 s on 8 vCPUs (AMD EPYC).", "r²SCAN relaxation (433 atoms): 57 s on one H100."]}